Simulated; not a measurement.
{"formula": "Sr3Sc2(SeO3)6", "space_group": "R-3c", "property": "Bader charges", "method": {"name": "r²SCAN, with Bader's analysis of the density", "program": "our DFT code", "known_error": "In our tests on over 100 crystals, our DFT code's and VASP's mean charges of an element differed by 0.01 e in the median, and by about 0.3 e at most, in perchlorates, where our DFT code's match a calculation with all the electrons."}, "notes": ["A Bader charge is not an oxidation state: in a salt it's usually smaller, and in an alloy it also counts how the atoms share the space.", "Our own script averages the atoms' charges, and gives any maximum of the density on a bond between two like atoms of a non-metal or metalloid to those atoms.", "The remaining notes are on the crystal's structure and ground state.", "The gap in r²SCAN is typically 20 to 30% too narrow, by our tests."], "structure": {"cell": {"a": 8.906, "c": 40.398}, "sites": [["Sr", "18e", 0.4133, 0, 0.25], ["Sc", "6a", 0, 0, 0.25], ["Sc", "6b", 0, 0, 0], ["Se", "36f", 0.0063, 0.291, 0.8033], ["O", "36f", 0.0464, 0.2063, 0.0313], ["O", "36f", 0.0646, 0.2397, 0.3895], ["O", "36f", 0.102, 0.2198, 0.2188]], "relaxed_in": "r²SCAN", "starting_structure": "a guess, made by putting other elements into another crystal's structure, and relaxing or resizing it with learned potentials"}, "values": {"mean_charges_e": {"Sr": 1.71, "Sc": 2.16, "Se": 2.05, "O": -1.21}, "mean_basin_volumes_Å3": {"Sr": 17.4, "Sc": 8.4, "Se": 16.8, "O": 15.9}}, "ground_state": {"method": "r²SCAN", "program": "our DFT code", "energy_above_hull_meV_per_atom": 0, "magnetic_order": "none"}, "run_times": {"this_property": ["Our DFT code, r²SCAN single point with Bader charges (58 atoms, 49 k-points): 35 s on 16 vCPUs (Intel Xeon)."]}}